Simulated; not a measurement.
{"formula": "KHfPS5", "space_group": "C2/m", "property": "orbital make-up of the electronic states", "method": {"name": "r²SCAN+rVV10, with Löwdin's projections of the states", "program": "our DFT code", "known_error": "In our tests on 61 crystals, our DFT code and VASP agreed within 0.05 eV on a centre and 1 point on a share nine times in ten, but another choice of orbitals often changes a share by 10 to 60% of itself, and typically moves a centre by 0.1 eV, or by 0.3 for an early metal's d and 0.7 for a metal's p."}, "notes": ["Our DFT code projects the states on free atoms' orbitals, made orthogonal by Löwdin's method, and our own script averages over energy, so counts and shares are approximate.", "A shell's centre is the mean energy of the middle 80% of its filled states, over all its element's atoms, and its marks are the means around their 10% and 90% points. Its count includes its share of the bonds, so a formally empty shell has one too.", "Energies are from the valence-band top, and states are counted down to −17 eV. A shell may have gaps between its marks, so its centre is a mean and needn't be a level. Weight in a distant band can pull a mark far out, and the centre too.", "The shares of the highest filled and the lowest empty state are means over any states that are degenerate with them. Those within 0.3 eV can differ, since a flatter band nearby can outweigh that state.", "The rest of the states lies in shells that aren't named, such as most elements' outer s, or in no orbital, as between the atoms. Most metals' empty p shells aren't projected on, so their neighbours' counts and shares take in part of that weight.", "These states are calculated without spin–orbit coupling, which would split Hf 5d.", "The remaining notes are on the crystal's structure and ground state.", "The gap in r²SCAN+rVV10 is typically 20 to 30% too narrow, by our tests."], "values": {"filled_shells": {"K 3p": {"electrons_per_atom": 6.0, "centre_eV": -12.63, "lower_mark_eV": -12.9, "upper_mark_eV": -12.3}, "Hf 5d": {"electrons_per_atom": 2.6, "centre_eV": null, "lower_mark_eV": null, "upper_mark_eV": -1.0}, "P 3p": {"electrons_per_atom": 2.8, "centre_eV": null, "lower_mark_eV": null, "upper_mark_eV": -4.0}, "S 3p": {"electrons_per_atom": 4.6, "centre_eV": -2.03, "lower_mark_eV": -5.1, "upper_mark_eV": -0.4}}, "shares_within_0.3_eV_of_the_valence_band_top_percent": {"S 3p": 96, "Hf 5d": 2, "the rest": 2}, "shares_within_0.3_eV_of_the_conduction_band_bottom_percent": {"Hf 5d": 72, "S 3p": 17, "P 3p": 1, "the rest": 10}, "shares_of_the_highest_filled_state_percent": {"S 3p": 98, "the rest": 2}, "shares_of_the_lowest_empty_state_percent": {"Hf 5d": 72, "S 3p": 16, "P 3p": 1, "the rest": 11}}, "structure": {"cell": {"a": 17.888, "b": 7.366, "c": 6.3, "beta": 98.43}, "sites": [["K", "4i", 0.2252, 0, 0.2259], ["Hf", "4g", 0, 0.2274, 0], ["P", "4i", 0.3642, 0, 0.7777], ["S", "4i", 0.0653, 0, 0.8207], ["S", "4i", 0.2522, 0, 0.7389], ["S", "4i", 0.4111, 0, 0.1039], ["S", "8j", 0.0904, 0.275, 0.3477]], "relaxed_in": "r²SCAN+rVV10", "starting_structure": "a guess, made by putting other elements into another crystal's structure, and relaxing or resizing it with learned potentials"}, "ground_state": {"method": "r²SCAN+rVV10", "program": "our DFT code", "energy_above_hull_meV_per_atom": 0, "magnetic_order": "none"}, "notes_on_the_results": {"notes": ["Part of Hf 5d lies far down, among the s bands, which pull its lower mark down to −11.0 eV, and can pull its centre too, which comes out at −3.18 eV, so neither is given as a value.", "Part of P 3p lies far down, among the s bands, which pull its lower mark down to −12.8 eV, and can pull its centre too, which comes out at −7.46 eV, so neither is given as a value.", "The highest energy at which K 3p holds most of the states is −12.47 eV, with no empty range between that and the next filled states."]}, "run_times": {"this_property": ["Our DFT code, r²SCAN+rVV10 single point with density of states (16 atoms, 4×4×4 k-mesh, 576-point k-mesh for the density of states): 50 s on 16 vCPUs (Intel Xeon)."]}}